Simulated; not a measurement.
{"formula": "La3YRu8P8", "space_group": "P4/mmm", "property": "Bader charges", "method": {"name": "r²SCAN, with Bader's analysis of the density", "program": "our DFT code", "known_error": "In our tests on over 100 crystals, our DFT code's and VASP's mean charges of an element differed by 0.01 e in the median, and by about 0.3 e at most, in perchlorates, where our DFT code's match a calculation with all the electrons."}, "notes": ["Sites are numbered by element in the order of the structure's list, and are given only where an element's atoms differ by 0.05 e or more.", "A Bader charge is not an oxidation state: in a salt it's usually smaller, and in an alloy it also counts how the atoms share the space.", "Our own script averages the atoms' charges, and gives any maximum of the density on a bond between two like atoms of a non-metal or metalloid to those atoms.", "Electrons between the atoms, as in an electride, count as an atom's unless the density has a maximum there."], "values": {"mean_charges_e": {"La": 1.59, "Y": 1.76, "Ru": -0.24, "P": -0.58}, "charges_of_unlike_sites_e": {"Ru1": -0.2, "Ru2": -0.28, "P1": -0.59, "P2": -0.62, "P3": -0.59, "P4": -0.51}, "mean_basin_volumes_Å3": {"La": 21.6, "Y": 14.2, "Ru": 16.3, "P": 17.0}}, "structure": {"cell": {"a": 4.026, "c": 21.266}, "sites": [["La", "1a", 0, 0, 0], ["La", "2h", 0.5, 0.5, 0.2591], ["Y", "1b", 0, 0, 0.5], ["Ru", "4i", 0, 0.5, 0.129], ["Ru", "4i", 0, 0.5, 0.388], ["P", "2g", 0, 0, 0.183], ["P", "2g", 0, 0, 0.3328], ["P", "2h", 0.5, 0.5, 0.0752], ["P", "2h", 0.5, 0.5, 0.4425]], "relaxed_in": "r²SCAN", "starting_structure": "a guess, made by putting other elements into another crystal's structure, and relaxing or resizing it with learned potentials"}, "ground_state": {"method": "r²SCAN", "program": "our DFT code", "energy_above_hull_meV_per_atom": 0, "magnetic_order": "none"}, "run_times": {"this_property": ["Our DFT code, r²SCAN single point with Bader charges (20 atoms, 288 k-points): 25 s on 16 vCPUs (Intel Xeon)."]}}